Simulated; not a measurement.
{"series": "Adsorption of H2S and the thiols, RSH, on Si(100)-(2×1), with one OH and one H on each dimer, and every OH on the same side of the row", "what_changes": "the group R", "about": "These values are gathered from the members' own records, and the series may have further members that aren't given here. A pair of members is compared in the methods that have both. The methods disagree on it if two put it in opposite orders, each by more than any stated margin, and it's otherwise too close to tell if one is within that margin. Signs are counted likewise. A percentage is null where the mean size is within the margin. Agreement between methods doesn't show that they're right.", "quantities": [{"quantity": "adsorption energy, in eV", "methods_and_checks": ["Plane-wave PAW DFT, with one adsorbate in a periodic slab's cell. A learned potential proposed the poses, r²SCAN+rVV10 relaxed the best, and the other functionals took its lowest structure, which they relaxed again on metals and left as it was elsewhere, so another form may be lower in them. Each value is for the lowest structure found in which the adsorbate stays whole, counted from the clean slab and the free adsorbate, and is negative for binding. A member that reacted in every start, or in effect in its lowest structure, is missing. Reactions weren't searched for and no barrier was calculated, so a member with no remark on a lower product may be only metastable too. Members can also differ in their cell, as each one's coverage shows, and unlike surfaces in their slab's thickness and in how fully they're ended."], "members": [{"member": "H2S", "note": "0.8 per nm²; hydrogen-bonded; counted from a metastable form of the clean slab; its class is unchecked against measurements", "r²SCAN+rVV10": -0.42, "rev-vdW-DF2": -0.42, "RPBE-D3": -0.39, "HSE06-D3": -0.47, "ωB97M-V": -0.37}, {"member": "MeSH", "note": "0.8 per nm²; hydrogen-bonded; counted from a metastable form of the clean slab; its class is unchecked against measurements", "r²SCAN+rVV10": -0.51, "rev-vdW-DF2": -0.51, "RPBE-D3": -0.47, "HSE06-D3": -0.54, "ωB97M-V": -0.46}, {"member": "EtSH", "note": "0.8 per nm²; hydrogen-bonded; counted from a metastable form of the clean slab; its class is unchecked against measurements", "r²SCAN+rVV10": -0.56, "rev-vdW-DF2": -0.55, "RPBE-D3": -0.52, "HSE06-D3": -0.59, "ωB97M-V": -0.53}, {"member": "BuSH", "note": "0.8 per nm²; hydrogen-bonded; counted from a metastable form of the clean slab; its class is unchecked against measurements", "r²SCAN+rVV10": -0.66, "rev-vdW-DF2": -0.65, "RPBE-D3": -0.62, "HSE06-D3": -0.71, "ωB97M-V": -0.65}, {"member": "HexSH", "note": "0.8 per nm²; hydrogen-bonded; counted from a metastable form of the clean slab; its class is unchecked against measurements", "r²SCAN+rVV10": -0.75, "rev-vdW-DF2": -0.75, "RPBE-D3": -0.72, "HSE06-D3": -0.83, "ωB97M-V": -0.76}, {"member": "PhSH", "note": "0.8 per nm²; hydrogen-bonded; counted from a metastable form of the clean slab; its class is unchecked against measurements", "r²SCAN+rVV10": -0.64, "rev-vdW-DF2": -0.62, "RPBE-D3": -0.62, "HSE06-D3": -0.74, "ωB97M-V": -0.67}], "agreement": {"margin": 0.05, "all methods": {"on_each_member's_sign": {"agree": 6, "disagree": 0}, "on_each_pair's_order": {"agree": 13, "disagree": 0, "too_close_to_tell": 2}}, "rev-vdW-DF2 against r²SCAN+rVV10": {"on_each_member's_sign": {"agree": 6, "disagree": 0}, "on_each_pair's_order": {"agree": 13, "disagree": 0, "too_close_to_tell": 2}, "mean_difference": 0.00667, "mean_absolute_difference_as_percent_of_the_mean_size": 1.1, "mean_absolute_difference_in_changes_between_members_as_percent_of_their_mean_size": 6.4}, "RPBE-D3 against r²SCAN+rVV10": {"on_each_member's_sign": {"agree": 6, "disagree": 0}, "on_each_pair's_order": {"agree": 13, "disagree": 0, "too_close_to_tell": 2}, "mean_difference": 0.0333, "mean_absolute_difference_as_percent_of_the_mean_size": 5.6, "mean_absolute_difference_in_changes_between_members_as_percent_of_their_mean_size": 6.4}, "HSE06-D3 against r²SCAN+rVV10": {"on_each_member's_sign": {"agree": 6, "disagree": 0}, "on_each_pair's_order": {"agree": 13, "disagree": 0, "too_close_to_tell": 2}, "mean_difference": -0.0567, "mean_absolute_difference_as_percent_of_the_mean_size": 9.6, "mean_absolute_difference_in_changes_between_members_as_percent_of_their_mean_size": 22.9}, "ωB97M-V against r²SCAN+rVV10": {"on_each_member's_sign": {"agree": 6, "disagree": 0}, "on_each_pair's_order": {"agree": 13, "disagree": 0, "too_close_to_tell": 2}, "mean_difference": 0.0167, "mean_absolute_difference_as_percent_of_the_mean_size": 5.1, "mean_absolute_difference_in_changes_between_members_as_percent_of_their_mean_size": 27.5}}}]}